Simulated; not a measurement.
{"formula": "Hf5Ge3P", "space_group": "P6_3/mcm", "property": "Bader charges", "method": {"name": "r²SCAN, with Bader's analysis of the density", "program": "our DFT code", "known_error": "In our tests on over 100 crystals, our DFT code's and VASP's mean charges of an element differed by 0.01 e in the median, and by about 0.3 e at most, in perchlorates, where our DFT code's match a calculation with all the electrons."}, "notes": ["Sites are numbered by element in the order of the structure's list, and are given only where an element's atoms differ by 0.05 e or more.", "A Bader charge is not an oxidation state: in a salt it's usually smaller, and in an alloy it also counts how the atoms share the space.", "Our own script averages the atoms' charges, and gives any maximum of the density on a bond between two like atoms of a non-metal or metalloid to those atoms.", "Electrons between the atoms, as in an electride, count as an atom's unless the density has a maximum there.", "The values leave out spin–orbit coupling."], "values": {"mean_charges_e": {"Hf": 1.31, "Ge": -1.66, "P": -1.56}, "charges_of_unlike_sites_e": {"Hf1": 1.07, "Hf2": 1.47}, "mean_basin_volumes_Å3": {"Hf": 14.9, "Ge": 23.0, "P": 18.6}}, "structure": {"cell": {"a": 8.109, "c": 5.693}, "sites": [["Hf", "4d", "1/3", "2/3", 0], ["Hf", "6g", 0.2622, 0, 0.25], ["Ge", "6g", 0.6027, 0, 0.25], ["P", "2b", 0, 0, 0]], "relaxed_in": "r²SCAN", "starting_structure": "a guess, made by putting other elements into a known structure and scaling its cell"}, "ground_state": {"method": "r²SCAN", "program": "our DFT code", "energy_above_hull_meV_per_atom": 3, "magnetic_order": "none"}, "run_times": {"this_property": ["Our DFT code, r²SCAN single point with Bader charges (18 atoms, 324 k-points): 1.7 min on 4 vCPUs (Intel Xeon)."]}}